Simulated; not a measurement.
{"film": "amorphous In–Ga–Zn oxide (In:Ga:Zn = 1:3:6)", "defect": "one H in an oxygen vacancy", "series": "Single H atoms in oxygen vacancies in amorphous In–Ga–Zn oxide (In:Ga:Zn = 1:3:6), from site to site", "method": "Plane-wave PAW DFT in our DFT code, at the one k-point (¼, ¼, ¼) and at the film's own fixed lattice. r²SCAN found the structures, with the middle of a smooth cutoff at 330 eV in the searches and then at 540 eV. HSE06, DD-PBE0 and HISS are single points at those structures, at 510 eV. DD-PBE0 has 1/ε∞ = 0.288 of exact exchange, by the film's calculated ε∞, and HISS is a double range-separated hybrid. An even number of electrons was relaxed without spin, and then tested for a lower magnetic state in r²SCAN, but in the hybrids only at saddles with a narrow gap. \"HSE06, relaxed\" is no single point, but has each structure converged again in HSE06. At each charge DFT relaxed starting structures about the site, and for a full shell that stayed there a learned potential proposed more. The lowest form at the site was taken, which needn't be the lowest in the cell. Where hops were searched, it then settled, step by step, into any lower minimum that it reaches with its electrons kept, either over less than 0.2 eV or, if that minimum is no hop away, by a way no higher than its lowest hop. Values are for the settled form unless they say otherwise. Only forms with the H on metal were searched, and a hydroxyl beside trapped electrons may lie lower. Further electrons count as the defect's if a metal within 4.2 Å of the H has a good share of them, so their trap may be a new bond beside it. Some starts at −1 moved metals or an O by 1 to 3 Å to make room for one, and how fast such a form arises is unknown. The learned potential followed up only the first round of those starts, and only where that gave a new or lower form. A hop moves an O or H by over 1.5 Å to another site, or changes what an H is bonded to. It keeps any trapped electrons at every minimum and saddle on its way, and in r²SCAN has a barrier back of at least 0.15 eV. Its barrier is r²SCAN's highest saddle over the start, with no zero-point energy or correction for images. Where it has several, those within 0.1 eV of that one were tested too, and some lower ones, as where its prefactor is large. Its rate adds the waiting time over any of them that lengthens the wait by a quarter or more in some method. An untested one may still be the slowest. A rate is along that one way, and counts no time in any minimum but the start. A hop's end may fall further. A single hop may be undone, so these aren't the activation energies of diffusion. Climbing-image nudged elastic bands (NEBs) ran towards the likeliest neighbouring minima. A saddle was sought at each hump, and any that converged was relaxed down both sides, until saddles, or NEBs with no hump, joined the two ends, or a few rounds had run. The lowest hops found are given, with each sort of end in turn. Rates are from harmonic transition-state theory with quantum modes and no thermal expansion, times Skodje and Truhlar's tunnelling factor for a parabolic barrier. A prefactor is one saddle's rate divided by exp(−barrier/kT), so it includes the zero-point energy, which the barrier leaves out. Every method's rate has r²SCAN's prefactor, in which any other mode within 15 cm⁻¹ of zero counts as 15. The modes are the whole cell's, at the lower cutoff. Structures and charges are r²SCAN's. In, Ga and Zn count as bonded to O within 2.65, 2.35 and 2.5 Å, and to H within 2.45, 2.2 and 2.25. A bond to O is broken or made if it passes that by 0.15 Å on both sides. Coordinates are in Å from the O, the vacant site, the H or the middle of two H.", "film's_making": "The film is modelled by 8 cubic, periodic and stoichiometric cells of 154 atoms, with no surface and no hydrogen of their own. A learned potential cooled each from a melt, at 10 K/ps from 1,900 to 700 K, at no pressure. r²SCAN relaxed the cells to zero pressure, though a cube keeps a shear stress of about 1 GPa, and aged them: it put a vacancy (neutral, and +2) or a proton at each O, or a hydride beside each metal atom, relaxed, undid that and relaxed again, and kept any form that was over 0.04 eV lower with no O–O or metal–metal bond. A wider search can still find lower ones. A sputtered or ALD film isn't made so, and its structure may differ.", "known_errors": "At 34 sites r²SCAN's search was repeated with twice the effort and another seed. Of their 50 lowest barriers, 37 stayed within 0.05 eV. The rest moved by a median of 24%, and three several-fold, mostly as the defect began in another form. At the full cutoff and with opposite finite differences, 12 hops' r²SCAN prefactors moved by 0.08 of a decade (root mean square; 20%), but the harmonic approximation itself wasn't tested. Converged again in cells eight times as large, in r²SCAN at the lower cutoff, 61 barriers moved by 0.10 eV (root mean square; 12% of their mean), and most where the defect rearranges the film widely. Nine more had saddles whose filled level lay over r²SCAN's conduction edge or within 0.3 eV of it, and at least four of those ionised. Even with their electrons kept at the defect, the nine fell by 25% on average (17% in HSE06 at those structures), and two by over 75%. At the same structures, 31 r²SCAN barriers differed in VASP by 0.05 eV (root mean square; 6%). Against the RPA at the same structures, 36 barriers of defects with H were on average 12% lower in r²SCAN, and 7 to 8% in HSE06 and DD-PBE0, while HISS's scattered by 12%. For 24 of bare vacancies, the root mean square difference was 5% in HSE06 and DD-PBE0, 10% in r²SCAN and 14% in HISS.", "lab_check": "We found no measured barrier or rate that is known to be this defect's, so these values are unchecked. Models of films' anneals and transistors' drift that were built on like calculations have missed their tests against measurements.", "cell": {"atoms": "In7 Ga21 Zn42 O84", "side_Å": 12.38, "film's_density_g/cm³": 5.44}, "site": "cell 2, site 146 (GaZn2), an O that was chosen at random, apart from its cell's others", "charges": [{"charge": "+1", "start": {"vacant_O_site_in_the_perfect_film": {"its_metals_(and_how_many_O_each_has)": "Ga at 1.79 Å (4 O), Zn at 1.90 Å (4 O), Zn at 2.00 Å (4 O)", "Bader_charge_e": -1.3, "electron's_potential_energy_over_the_mean_at_O_eV": 0.17}, "hydrogen_is": "H on metal", "hydrogen": [{"nearest_O_Å": 2.728, "its_metals": "Ga at 1.63 Å (3 O), Zn at 1.74 Å (3 O)", "Bader_charge_e": -0.44}]}, "search": "36 relaxations at neighbouring places, 28 NEBs and 33 saddles", "hops": [{"hop": "from H on metal to a hydroxyl", "saddles_on_the_way": 2, "H_moves_Å": [1.84], "film's_change": {"furthest_move": "Zn by 1.13 Å", "move_over_0.5_Å": "1 Zn and 1 O", "bonds_broken": "2 Zn–O", "bonds_made": "1 Zn–O"}, "saddle": {"its_unstable_mode_moves_most": "H", "hydrogen": [{"nearest_O_Å": 1.505, "its_metals": "Zn at 1.80 Å (3 O), Ga at 1.82 Å (3 O)", "Bader_charge_e": -0.06}], "atoms_within_3.5_Å_of_the_moving_H_xyz": "H 0.00 0.00 0.00; O -1.35 -0.31 -0.58; Zn 1.10 -1.24 0.70; Ga 1.31 1.22 -0.33; O 1.03 1.06 -2.18; Ga -2.48 0.83 0.34; Zn -0.96 0.34 -2.50; O 0.32 -2.67 -0.30; O -1.04 1.11 2.60; In -1.79 -2.47 -0.17; O 0.72 2.99 -0.15; O -1.88 2.55 0.36; Zn -0.28 2.64 1.78; O 0.83 -1.72 2.73; Zn 0.22 0.00 3.34; O 0.38 -1.37 -3.04; O -1.76 -2.26 1.89; O 3.17 1.29 -0.26; Zn 2.14 -0.66 -2.64", "imaginary_wavenumber_cm⁻¹": 1028}, "end": {"hydrogen_is": "a hydroxyl", "hydrogen": [{"nearest_O_Å": 0.985, "next_O_Å": 2.55, "between_those_O_Å": 2.95, "nearest_O's_metals": "Ga at 1.91 Å (4 O), Zn at 2.23 Å (5 O), In at 2.33 Å (5 O)", "Bader_charge_e": 0.53}], "trapped_electrons": {"of_the_highest_filled_level": "Ga with 3 O has 17% (and gains 0.72 e), Zn with 3 O has 15% (and gains 0.42 e)", "closest_of_those_metals": "Ga–Zn at 2.50 Å, against 3.09 in the perfect film"}}, "end_over_the_start_eV": {"r²SCAN": -0.15, "HSE06": -0.21, "DD-PBE0": -0.2, "HISS": -0.15, "HSE06, relaxed": -0.21}, "barrier_eV": {"r²SCAN": 0.67, "HSE06": 0.72, "DD-PBE0": 0.76, "HISS": 0.86, "HSE06, relaxed": 0.72}, "barrier's_range_across_methods": {"eV": 0.19, "percent_of_their_mean": 26}, "zero-point_change_eV": -0.07, "rates": {"100 °C": {"prefactor_THz": 110.0, "log10_of_the_rate_per_second": {"r²SCAN": 5.0, "HSE06": 4.3, "DD-PBE0": 3.8, "HISS": 2.5, "HSE06, relaxed": 4.3}, "range_in_decades": 2.6, "H's_rate_over_D's": 2.8}, "250 °C": {"prefactor_THz": 49.0, "log10_of_the_rate_per_second": {"r²SCAN": 7.3, "HSE06": 6.8, "DD-PBE0": 6.4, "HISS": 5.4, "HSE06, relaxed": 6.8}, "range_in_decades": 1.8, "H's_rate_over_D's": 2.0}, "400 °C": {"prefactor_THz": 35.0, "log10_of_the_rate_per_second": {"r²SCAN": 8.5, "HSE06": 8.2, "DD-PBE0": 7.9, "HISS": 7.1, "HSE06, relaxed": 8.2}, "range_in_decades": 1.4, "H's_rate_over_D's": 1.7}}}, {"hop": "from H on metal to a hydroxyl", "saddles_on_the_way": 3, "H_moves_Å": [2.96], "film's_change": {"furthest_move": "Zn by 1.07 Å", "move_over_0.5_Å": "1 Zn and 2 O", "bonds_broken": "3 Zn–O", "bonds_made": "1 Zn–O"}, "saddle": {"its_unstable_mode_moves_most": "H", "hydrogen": [{"nearest_O_Å": 1.445, "next_O_Å": 2.61, "between_those_O_Å": 3.2, "nearest_O's_metals": "Ga at 1.90 Å (4 O), Zn at 1.91 Å (4 O), Zn at 2.33 Å (4 O)", "its_metals": "Ga at 1.77 Å (3 O), Zn at 2.02 Å (3 O)", "Bader_charge_e": 0.0}], "atoms_within_3.5_Å_of_the_moving_H_xyz": "H 0.00 0.00 0.00; O 0.33 0.95 1.04; Ga 0.04 0.40 -1.72; Zn -0.35 -1.89 -0.62; Zn -1.06 -0.65 2.01; O 1.92 0.49 -1.70; O -0.52 2.20 -1.51; Zn 0.34 2.74 0.36; O -0.54 -2.42 1.39; O -2.50 0.27 1.35; O 1.72 -2.29 -0.16; Zn -2.21 1.93 0.63; In 3.00 -0.47 -0.19; Ga 1.44 0.81 2.57; O 2.73 -0.21 1.82; O 0.11 -0.16 3.47", "imaginary_wavenumber_cm⁻¹": 1216}, "end": {"hydrogen_is": "a hydroxyl", "hydrogen": [{"nearest_O_Å": 0.972, "next_O_Å": 2.08, "between_those_O_Å": 2.68, "nearest_O's_metals": "Ga at 1.88 Å (4 O), Zn at 2.11 Å (5 O), Zn at 2.46 Å (5 O)", "Bader_charge_e": 0.6}], "trapped_electrons": {"of_the_highest_filled_level": "Ga with 3 O has 22% (and gains 0.75 e), Zn with 3 O has 19% (and gains 0.40 e)", "closest_of_those_metals": "Ga–Zn at 2.41 Å, against 3.09 in the perfect film"}}, "end_over_the_start_eV": {"r²SCAN": -0.63, "HSE06": -0.71, "DD-PBE0": -0.71, "HISS": -0.69, "HSE06, relaxed": -0.77}, "barrier_eV": {"r²SCAN": 0.97, "HSE06": 1.05, "DD-PBE0": 1.11, "HISS": 1.24, "HSE06, relaxed": 1.05}, "barrier's_range_across_methods": {"eV": 0.27, "percent_of_their_mean": 25}, "zero-point_change_eV": -0.08, "rates": {"100 °C": {"prefactor_THz": 1300.0, "log10_of_the_rate_per_second": {"r²SCAN": 2.0, "HSE06": 0.9, "DD-PBE0": 0.2, "HISS": -1.7, "HSE06, relaxed": 0.9}, "range_in_decades": 3.7, "H's_rate_over_D's": 3.6}, "250 °C": {"prefactor_THz": 440.0, "log10_of_the_rate_per_second": {"r²SCAN": 5.3, "HSE06": 4.5, "DD-PBE0": 4.0, "HISS": 2.7, "HSE06, relaxed": 4.5}, "range_in_decades": 2.6, "H's_rate_over_D's": 2.2}, "400 °C": {"prefactor_THz": 290.0, "log10_of_the_rate_per_second": {"r²SCAN": 7.2, "HSE06": 6.6, "DD-PBE0": 6.2, "HISS": 5.2, "HSE06, relaxed": 6.6}, "range_in_decades": 2.1, "H's_rate_over_D's": 1.8}}}, {"hop": "from H on metal to a hydroxyl", "saddles_on_the_way": 2, "H_moves_Å": [2.66], "film's_change": {"furthest_move": "Zn by 1.17 Å", "move_over_0.5_Å": "1 Zn and 1 O", "bonds_broken": "2 Zn–O", "bonds_made": "1 Zn–O"}, "saddle": {"its_unstable_mode_moves_most": "H", "hydrogen": [{"nearest_O_Å": 1.443, "next_O_Å": 2.68, "between_those_O_Å": 3.31, "nearest_O's_metals": "Zn at 1.87 Å (3 O), Zn at 1.94 Å (5 O), Zn at 2.23 Å (5 O)", "its_metals": "Zn at 1.94 Å (3 O), Ga at 1.96 Å (3 O)", "Bader_charge_e": 0.03}], "atoms_within_3.5_Å_of_the_moving_H_xyz": "H 0.00 0.00 0.00; O -0.93 0.38 1.04; Zn 0.82 -1.69 -0.48; Ga 1.16 0.70 -1.42; Zn -0.40 2.17 0.53; Zn 0.10 -0.59 2.27; O -1.62 -0.93 -1.92; Ga -2.60 0.26 -0.96; O 1.61 1.99 1.23; O 0.68 -2.29 1.56; O 0.58 2.49 -1.36; O -2.01 1.99 -0.89; O -1.86 -2.82 0.61; O 0.90 0.49 -3.28; O 3.03 0.79 -1.44", "imaginary_wavenumber_cm⁻¹": 1243}, "end": {"hydrogen_is": "a hydroxyl", "hydrogen": [{"nearest_O_Å": 0.975, "next_O_Å": 1.99, "between_those_O_Å": 2.75, "nearest_O's_metals": "Zn at 1.90 Å (3 O), Zn at 2.05 Å (5 O), Zn at 2.07 Å (5 O)", "Bader_charge_e": 0.59}], "trapped_electrons": {"of_the_highest_filled_level": "Ga with 3 O has 22% (and gains 0.74 e), Zn with 3 O has 19% (and gains 0.40 e)", "closest_of_those_metals": "Ga–Zn at 2.43 Å, against 3.09 in the perfect film"}}, "end_over_the_start_eV": {"r²SCAN": -0.23, "HSE06": -0.31, "DD-PBE0": -0.32, "HISS": -0.31}, "barrier_eV": {"r²SCAN": 1.1, "HSE06": 1.16, "DD-PBE0": 1.21, "HISS": 1.37, "HSE06, relaxed": 1.16}, "barrier's_range_across_methods": {"eV": 0.27, "percent_of_their_mean": 22}, "zero-point_change_eV": -0.1, "rates": {"100 °C": {"prefactor_THz": 2100.0, "log10_of_the_rate_per_second": {"r²SCAN": 0.5, "HSE06": -0.3, "DD-PBE0": -1.0, "HISS": -3.2, "HSE06, relaxed": -0.3}, "range_in_decades": 3.6, "H's_rate_over_D's": 4.1}, "250 °C": {"prefactor_THz": 590.0, "log10_of_the_rate_per_second": {"r²SCAN": 4.2, "HSE06": 3.6, "DD-PBE0": 3.1, "HISS": 1.6, "HSE06, relaxed": 3.6}, "range_in_decades": 2.6, "H's_rate_over_D's": 2.3}, "400 °C": {"prefactor_THz": 370.0, "log10_of_the_rate_per_second": {"r²SCAN": 6.3, "HSE06": 5.9, "DD-PBE0": 5.5, "HISS": 4.3, "HSE06, relaxed": 5.9}, "range_in_decades": 2.0, "H's_rate_over_D's": 1.9}}, "notes": ["At the end, relaxing in HSE06 led to another structure, with a move of 0.5 Å, so that has no value."]}]}], "note_on_the_runs": "A run of rough relaxations has up to four, with the time of all and the steps of the longest.", "run_times": ["rough r²SCAN relaxations of a search, in our DFT code, 9 runs (154 atoms): 177 to 510 s each on 8 vCPUs (AMD EPYC).", "rough r²SCAN bands, with their saddles and descents, in our DFT code, 28 runs (154 atoms): 189 to 1,582 s each on 8 vCPUs (AMD EPYC, Intel Xeon).", "r²SCAN saddle search and single point, in our DFT code, 3 runs (154 atoms): 148 to 217 s each on 8 vCPUs (AMD EPYC).", "single points in HSE06, DD-PBE0, HISS, with the search for lower states, in our DFT code, 2 runs (154 atoms): 592 to 874 s each on 16 vCPUs (AMD EPYC).", "HSE06 saddle search and single point, in our DFT code, 2 runs (154 atoms): 469 to 756 s each on 16 vCPUs (AMD EPYC).", "r²SCAN relaxation and single point, in our DFT code, 3 runs (154 atoms): 124 to 142 s each on 8 vCPUs (AMD EPYC).", "single points in HSE06, DD-PBE0, HISS, with the search for lower states, in our DFT code, 4 runs (154 atoms): 34 to 36 s each on one H200.", "HSE06 relaxation and single point, in our DFT code, 3 runs (154 atoms): 19 to 21 s each on one H200.", "the whole cell's rough r²SCAN force constants, by finite differences, in our DFT code, 4 runs (154 atoms): 133 to 151 s each on one H200.", "HSE06 saddle search and single point, in our DFT code (154 atoms): 21 s on one H200."]}